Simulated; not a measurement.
{"series": "Pairs of Ti on a site of Hf with a defect on a site of Hf in zircon-type HfSiO4, at the charge -1", "what_changes": "the partner", "about": "These values are gathered from the members' own records, and the series may have further members that aren't given here. A pair of members is compared in the methods that have both. The methods disagree on it if two put it in opposite orders, each by more than any stated margin, and it's otherwise too close to tell if one is within that margin. Signs are counted likewise. A percentage is null where the mean size is within the margin. Agreement between methods doesn't show that they're right.", "quantities": [{"quantity": "the relaxation volume with the Fermi level tied to the valence band's edge, in Å³", "methods_and_checks": ["Plane-wave PAW DFT, from supercells' stresses, with each method on its own lattice. Against measurements, and as a share of their mean size, HSE06 missed the volumes of 12 dopants in Si, Ge, GaAs and diamond by 20% on average, the pressure shifts of 16 levels in Si, Ge, GaAs and InP by 19%, and the traceless dipoles of 6 defects in Si and diamond by 26%, with every clear sign right. Most of those levels' shifts are largely the band's own. No other host was checked, and so no oxide or nitride."], "members": [{"member": "La on a site of Hf", "HSE06": 11.4, "DD-r²SCAN": 11.4, "r²SCAN": 12.1, "HSEsol": 10.9}, {"member": "Si on a site of Hf", "HSE06": -9.2, "DD-r²SCAN": -9.7, "r²SCAN": -9.5}, {"member": "Y on a site of Hf", "HSE06": 2.2, "DD-r²SCAN": 2.2, "r²SCAN": 3.0, "HSEsol": 1.9}], "agreement": {"margin": 0.7, "all methods": {"on_each_member's_sign": {"agree": 3, "disagree": 0}, "on_each_pair's_order": {"agree": 3, "disagree": 0}}, "DD-r²SCAN against HSE06": {"on_each_member's_sign": {"agree": 3, "disagree": 0}, "on_each_pair's_order": {"agree": 3, "disagree": 0}, "mean_difference": -0.167, "mean_absolute_difference_as_percent_of_the_mean_size": 2.2, "mean_absolute_difference_in_changes_between_members_as_percent_of_their_mean_size": 2.4}, "r²SCAN against HSE06": {"on_each_member's_sign": {"agree": 3, "disagree": 0}, "on_each_pair's_order": {"agree": 3, "disagree": 0}, "mean_difference": 0.4, "mean_absolute_difference_as_percent_of_the_mean_size": 7.9, "mean_absolute_difference_in_changes_between_members_as_percent_of_their_mean_size": 5.3}, "HSEsol against HSE06": {"on_each_member's_sign": {"agree": 2, "disagree": 0}, "on_each_pair's_order": {"agree": 1, "disagree": 0}, "mean_difference": -0.4, "mean_absolute_difference_as_percent_of_the_mean_size": 5.9, "mean_absolute_difference_in_changes_between_members_as_percent_of_their_mean_size": 2.2}}}]}